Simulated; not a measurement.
{"subject": "Diffusion of S in place of Si, with one Si vacancy, along the coincidence interface of tetragonal WSi2(110) with N-terminated TiN(111)", "series": ["Vacancies, alone or with a guest, diffusing along the coincidence interface of tetragonal WSi2(110) with N-terminated TiN(111), in which the moving element changes", "Diffusion of S in place of Si, with one Si vacancy, along interfaces of WSi2 (C11b), in which the liner or cap changes"], "method": "Plane-wave PAW r²SCAN, at a cutoff of 510 eV, with no spin–orbit coupling, zero-point energy, tunnelling or entropy. The periodic cell has 141 sites and one defect, 9.0 Å from its images. Its size is fixed, as are the atoms at its second interface, 14.3 Å away through the WSi2 and 9.5 Å on the other side. The perfect crystal's cell has 81 sites, and meshes that are about as dense. The perfect crystal's lowest form was also relaxed in r²SCAN in a cell of 432 sites. That changes its lowest energy by -0.25 eV in r²SCAN, -0.20 eV in PBEsol and -0.20 eV in RPBE, and the segregation energies count from there. The perfect crystal's barriers are still the smaller cell's. A learned potential proposed the defect's forms and the hops between them, some of several atoms at once, from 4.5 Å into the WSi2, where heights are negative, to 1.0 Å beyond the interface. The guest wasn't tried on the sites of the TiN or inside that, where it may lie lower. An optimiser of ours then relaxed on r²SCAN's forces the forms that might be lowest, and the forms and saddles of the lowest routes, aiming at 0.03 eV/Å, on 6 k-points and with a Gaussian smearing of 0.25 eV. Those runs had no spin. It passed by those of the host's hops that the potential, corrected by the case's DFT results, put about 0.3 eV or more under their route's top. Hops in which atoms pass from site to site in a ring round the cell, or that take an antisite about half its width from the rest of the defect, were left out. Each relaxed hop was traced from end to end, in steps that move no atom by more than about 1 Å, so a short one may have no points but its ends and its top. No frequencies were calculated. Each energy is a single point on 35 k-points, with a search for lower electronic states, extrapolated from a smearing of 0.15 eV. There the program solves a few k-points and interpolates to the rest, and the search's trials take a coarser mesh. The other methods are such single points on r²SCAN's deciding structures, on 35 k-points, scaled to their own volume of WSi2: PBEsol (480 eV, lengths × 0.9988) and RPBE (480 eV, lengths × 1.011). Lengths, charges and moments are r²SCAN's. A route is a chain of hops that carries S on without end, at least partly along the named direction, and its migration barrier is its highest point over that defect's lowest form. A guest and its vacancy or extra atom travel together, within about half the cell's width, so routes on which they part are left out. Of the host's atoms only Si was sent from site to site, so forms and routes with antisites weren't sought, though any that turned up count. They could raise or lower the barrier. Each migration barrier counts from the lowest state in its own cell, so where the interface binds the mover it can have a higher one than the crystal and still carry more.", "known_errors": "In random cases without a gap, a second search, twice as hard and on another potential, changed the easiest direction's value by 0.03 eV on average (2% of the mean value), and by over 0.1 eV in 4 of 32, and the other direction's by 0.02 eV on average (1% of the mean value), and by over 0.1 eV in 3 of 32. In tests, mostly of metals' grain boundaries, a new search in a cell of about twice the area changed the easiest direction's value by 0.15 eV on average (8% of the mean value), and by over 0.1 eV in 7 of 12, and the other direction's by 0.13 eV on average (6% of the mean value), and by over 0.1 eV in 3 of 11. One ordered boundary or interface at 0 K isn't a real one, which is more disordered and has many routes. In MoSi2 and WSi2 a defect's energy can converge slowly with the cell's size. So a weak binding's sign may differ at a lower coverage. ", "lab_check": "This sort missed its lab check, of activation energies along wires' interfaces. Differences between liners or caps were off by 0.39 eV, or 128% of their measured size. Real liners and caps are often amorphous, and ours are crystals.", "clean_interface": {"method": "r²SCAN", "surface_cells_of_wire_and_partner": [4, 9], "angle_between_their_shortest_lattice_vectors_deg": 0.2, "wire_strain_percent": 0, "partner_principal_strains_percent": [1.2, 0.4], "wire_thickness_A": 14.3, "partner_thickness_A": 9.5, "wire_atoms_in_a_full_layer": 12, "wire_atoms_added_at_the_interface": 6, "wires_outer_layers": [{"atoms": 6, "spacing_from_the_partners_first_layer_A": 1.13}, {"atoms": 12, "spacing_from_the_partners_first_layer_A": 3.4}], "pairs_across_the_interface": {"Si-N": {"shortest_A": 1.7, "within_2.18_A": {"pairs_per_nm2": 12.7, "mean_A": 1.81}}, "Si-Ti": {"shortest_A": 2.63, "within_3.25_A": {"pairs_per_nm2": 14.1, "mean_A": 2.88}}, "W-N": {"shortest_A": 2.03, "within_2.8_A": {"pairs_per_nm2": 8.5, "mean_A": 2.15}}, "W-Ti": {"shortest_A": 2.76, "within_3.86_A": {"pairs_per_nm2": 8.5, "mean_A": 2.94}}}, "work_of_parting_one_layer_within_the_wire_J_m2": 4.5, "found_by": "learned potentials' searches over translations and the number of the wire's formula units, with the lowest forms relaxed in r²SCAN. The orientation and termination were chosen, and the interface was kept sharp."}, "in_the_perfect_crystal": [{"defect": "S in place of Si, with one Si vacancy", "searched": {"PET-MAD": {"starts": 42, "forms": 12, "paths": 23}, "r²SCAN": {"forms": 3, "paths": 2, "further_tops_looked_at": 1}}, "forms": [{"form": "A", "S": {"neighbours_A": {"W": [2.46, 2.46, 2.47, 2.47]}, "next_atom_beyond_those_A": 2.88, "Voronoi_volume_A3": 15.8, "from_the_nearest_Si_site_A": 0.39, "Bader_charge_e": -0.94}, "emptiest_Si_site_before_it_was_emptied": {"neighbours_A": {"Si": [2.58, 2.63, 2.63, 2.63, 2.63, 3.21, 3.21, 3.21, 3.21], "W": [2.61, 2.61, 2.61, 2.61, 2.61]}, "next_atom_beyond_those_A": 4.12, "Voronoi_volume_A3": 13.4}, "nearest_atom_to_that_site_now_A": 2.19, "S_to_that_A": 2.19, "over_the_lowest_form_eV": {"r²SCAN": 0.0}}, {"form": "B", "S": {"neighbours_A": {"W": [2.43, 2.58, 2.58, 2.58, 2.86], "Si": [2.65, 2.66, 2.7, 2.86, 3.03, 3.03]}, "next_atom_beyond_those_A": 3.38, "Voronoi_volume_A3": 15.2, "from_the_nearest_Si_site_A": 0.24, "Bader_charge_e": -0.89}, "emptiest_Si_site_before_it_was_emptied": {"neighbours_A": {"Si": [2.58, 2.63, 2.63, 2.63, 2.63, 3.21, 3.21, 3.21, 3.21], "W": [2.61, 2.61, 2.61, 2.61, 2.61]}, "next_atom_beyond_those_A": 4.12, "Voronoi_volume_A3": 13.4}, "nearest_atom_to_that_site_now_A": 2.41, "S_to_that_A": 2.41, "over_the_lowest_form_eV": {"r²SCAN": 0.41}}, {"form": "C", "S": {"neighbours_A": {"W": [2.52, 2.52, 2.56, 2.56, 2.66], "Si": [2.61, 2.68, 2.68, 2.76, 2.76]}, "next_atom_beyond_those_A": 3.23, "Voronoi_volume_A3": 13.8, "from_the_nearest_Si_site_A": 0.09, "Bader_charge_e": -0.95}, "emptiest_Si_site_before_it_was_emptied": {"neighbours_A": {"Si": [2.58, 2.63, 2.63, 2.63, 2.63, 3.21, 3.21, 3.21, 3.21], "W": [2.61, 2.61, 2.61, 2.61, 2.61]}, "next_atom_beyond_those_A": 4.12, "Voronoi_volume_A3": 13.4}, "nearest_atom_to_that_site_now_A": 2.43, "S_to_that_A": 3.16, "over_the_lowest_form_eV": {"r²SCAN": 0.57}}], "main_hops": [{"hop": 1, "between_forms": ["B", "B"], "atoms_that_move_A": [["S", 2.19]], "S_at_the_top": {"neighbours_A": {"W": [2.32, 2.37, 2.64], "Si": [2.38, 2.43]}, "next_atom_beyond_those_A": 2.99, "Voronoi_volume_A3": 16.4, "Bader_charge_e": -0.98}, "top_over_its_two_ends_eV": {"r²SCAN": [0.75, 0.75]}, "top_over_the_lowest_form_eV": {"r²SCAN": 1.16}}, {"hop": 2, "between_forms": ["B", "C"], "atoms_that_move_A": [["Si", 2.45]], "Si_at_the_top": {"neighbours_A": {"Si": [2.35, 2.37], "W": [2.38, 2.4]}, "next_atom_beyond_those_A": 2.83, "Voronoi_volume_A3": 16.4, "Bader_charge_e": 0.05}, "top_over_its_two_ends_eV": {"r²SCAN": [0.87, 0.71]}, "top_over_the_lowest_form_eV": {"r²SCAN": 1.28}}], "lowest_route_in_any_direction": {"hops_in_a_repeat": 10, "repeat_A": 4.54, "highest_hop": 2, "migration_barrier_eV": {"r²SCAN": 1.28, "PBEsol": 1.22, "RPBE": 1.17}}}], "at_the_interface": [{"defect": "S in place of Si, with one Si vacancy", "searched": {"PET-MAD": {"starts": 292, "forms": 300, "paths": 413}, "r²SCAN": {"forms": 33, "paths": 24, "further_tops_looked_at": 21}}, "forms": [{"form": "A", "S": {"height_A": -1.67, "neighbours_A": {"W": [2.4, 2.43, 2.5, 2.66]}, "next_atom_beyond_those_A": 3.18, "Voronoi_volume_A3": 20.4, "from_the_nearest_Si_site_A": 1.1, "Bader_charge_e": -0.95}, "emptiest_Si_site_before_it_was_emptied": {"height_A": -0.13, "neighbours_A": {"N": [1.7]}, "next_atom_beyond_those_A": 2.35, "Voronoi_volume_A3": 16.1}, "nearest_atom_to_that_site_now_A": 1.73, "S_to_that_A": 2.9, "host_atoms_well_off_their_sites": 1, "over_the_lowest_form_eV": {"r²SCAN": 0.0}}, {"form": "B", "S": {"height_A": -1.0, "neighbours_A": {"Si": [2.14], "W": [2.51, 2.54, 2.59], "N": [2.74]}, "next_atom_beyond_those_A": 3.08, "Voronoi_volume_A3": 18.5, "from_the_nearest_Si_site_A": 1.6, "Bader_charge_e": -1.12}, "emptiest_Si_site_before_it_was_emptied": {"height_A": -0.13, "neighbours_A": {"N": [1.7]}, "next_atom_beyond_those_A": 2.35, "Voronoi_volume_A3": 16.1}, "nearest_atom_to_that_site_now_A": 1.65, "S_to_that_A": 1.65, "over_the_lowest_form_eV": {"r²SCAN": 0.08}}, {"form": "C", "S": {"height_A": -1.92, "neighbours_A": {"W": [2.29, 2.32, 2.45]}, "next_atom_beyond_those_A": 3.13, "Voronoi_volume_A3": 21.1, "from_the_nearest_Si_site_A": 1.1, "Bader_charge_e": -0.83}, "emptiest_Si_site_before_it_was_emptied": {"height_A": -2.09, "neighbours_A": {"Si": [2.54, 2.6, 2.6, 2.64], "W": [2.56, 2.58, 2.61, 2.64]}, "next_atom_beyond_those_A": 3.07, "Voronoi_volume_A3": 15.6}, "nearest_atom_to_that_site_now_A": 1.45, "S_to_that_A": 1.45, "over_the_lowest_form_eV": {"r²SCAN": 0.49}}, {"form": "D", "S": {"height_A": -2.18, "neighbours_A": {"W": [2.45, 2.47, 2.5, 2.59], "Si": [2.63, 2.69, 2.73, 2.83]}, "next_atom_beyond_those_A": 3.13, "Voronoi_volume_A3": 14.9, "from_the_nearest_Si_site_A": 0.09, "Bader_charge_e": -0.85}, "emptiest_Si_site_before_it_was_emptied": {"height_A": -2.04, "neighbours_A": {"W": [2.49, 2.52, 2.62, 2.64, 2.74], "Si": [2.54, 2.54, 2.63, 2.87]}, "next_atom_beyond_those_A": 3.18, "Voronoi_volume_A3": 15.0}, "nearest_atom_to_that_site_now_A": 2.24, "S_to_that_A": 4.48, "over_the_lowest_form_eV": {"r²SCAN": 1.49}}, {"form": "E", "S": {"height_A": -2.2, "neighbours_A": {"W": [2.44, 2.46, 2.47, 2.49], "Si": [2.64, 2.68, 2.74, 2.75]}, "next_atom_beyond_those_A": 3.12, "Voronoi_volume_A3": 14.6, "from_the_nearest_Si_site_A": 0.11, "Bader_charge_e": -0.85}, "emptiest_Si_site_before_it_was_emptied": {"height_A": -1.95, "neighbours_A": {"Si": [2.56, 2.63, 2.7, 2.87], "W": [2.57, 2.57, 2.62, 2.68, 2.69, 2.74]}, "next_atom_beyond_those_A": 3.19, "Voronoi_volume_A3": 14.6}, "nearest_atom_to_that_site_now_A": 2.39, "S_to_that_A": 5.16, "over_the_lowest_form_eV": {"r²SCAN": 2.09}}, {"form": "F", "S": {"height_A": -2.13, "neighbours_A": {"W": [2.48, 2.49, 2.49, 2.67], "Si": [2.63, 2.67, 2.72, 2.8]}, "next_atom_beyond_those_A": 3.12, "Voronoi_volume_A3": 16.0, "from_the_nearest_Si_site_A": 0.1, "Bader_charge_e": -0.86}, "emptiest_Si_site_before_it_was_emptied": {"height_A": -1.95, "neighbours_A": {"Si": [2.56, 2.63, 2.7, 2.87], "W": [2.57, 2.57, 2.62, 2.68, 2.69, 2.74]}, "next_atom_beyond_those_A": 3.19, "Voronoi_volume_A3": 14.6}, "nearest_atom_to_that_site_now_A": 2.4, "S_to_that_A": 4.4, "over_the_lowest_form_eV": {"r²SCAN": 2.13}}], "main_hops": [{"hop": 1, "between_forms": ["F", "C"], "atoms_that_move_A": [["Si", 2.38], ["S", 1.39]], "S_at_the_top": {"height_A": -2.07, "neighbours_A": {"W": [2.49, 2.49, 2.49]}, "next_atom_beyond_those_A": 2.75, "Voronoi_volume_A3": 16.7, "Bader_charge_e": -0.86}, "top_over_its_two_ends_eV": {"r²SCAN": [0.16, 1.81]}, "top_over_the_lowest_form_eV": {"r²SCAN": 2.3}}, {"hop": 2, "between_forms": ["F", "one that isn't listed"], "atoms_that_move_A": [["Si", 2.59]], "Si_at_the_top": {"height_A": -2.34, "neighbours_A": {"Si": [2.38, 2.64, 2.8, 2.96], "W": [2.49, 2.5, 2.52, 2.57]}, "next_atom_beyond_those_A": 3.33, "Voronoi_volume_A3": 16.2, "Bader_charge_e": -0.25}, "top_over_the_lowest_form_eV": {"r²SCAN": 2.33}}, {"hop": 3, "between_forms": ["one that isn't listed", "one that isn't listed"], "atoms_that_move_A": [["Si", 2.27]], "Si_at_the_top": {"height_A": -2.03, "neighbours_A": {"W": [2.35, 2.42, 2.43, 2.44]}, "next_atom_beyond_those_A": 3.17, "Voronoi_volume_A3": 17.7, "Bader_charge_e": -0.1}, "top_over_the_lowest_form_eV": {"r²SCAN": 2.34}}, {"hop": 4, "between_forms": ["E", "D"], "atoms_that_move_A": [["Si", 2.55]], "Si_at_the_top": {"height_A": -2.37, "neighbours_A": {"Si": [2.39, 2.54, 2.87, 3.09], "W": [2.44, 2.51, 2.52, 2.61]}, "next_atom_beyond_those_A": 3.41, "Voronoi_volume_A3": 16.3, "Bader_charge_e": -0.2}, "top_over_its_two_ends_eV": {"r²SCAN": [0.31, 0.91]}, "top_over_the_lowest_form_eV": {"r²SCAN": 2.4}}], "lowest_route_along_[-111]": {"hops_in_a_repeat": 25, "repeat_A": {"[-111]": 4.57, "the normal to [-111]": 7.85}, "highest_hop": 4, "migration_barrier_eV": {"r²SCAN": 2.4, "PBEsol": 2.21, "RPBE": 2.14}}, "lowest_route_along_the_normal_to_[-111]": {"hops_in_a_repeat": 25, "repeat_A": {"[-111]": 4.57, "the normal to [-111]": 7.85}, "highest_hop": 4, "migration_barrier_eV": {"r²SCAN": 2.4, "PBEsol": 2.21, "RPBE": 2.14}}}], "result": {"in the perfect crystal": {"migration_barrier_eV": {"r²SCAN": 1.28, "PBEsol": 1.22, "RPBE": 1.17}}, "along [-111]": {"migration_barrier_eV": {"r²SCAN": 2.4, "PBEsol": 2.21, "RPBE": 2.14}}, "along the normal to [-111]": {"migration_barrier_eV": {"r²SCAN": 2.4, "PBEsol": 2.21, "RPBE": 2.14}}, "segregation_energy_eV_negative_if_bound": {"r²SCAN": -1.72, "PBEsol": -1.57, "RPBE": -1.54}, "easiest_top_over_the_lowest_state_in_the_perfect_crystal_eV": {"r²SCAN": 0.69, "PBEsol": 0.64, "RPBE": 0.6}, "easiest_direction_less_the_perfect_crystal_eV": {"r²SCAN": 1.13, "PBEsol": 0.99, "RPBE": 0.97}, "agreement": "The methods agree on the sign. In r²SCAN, PBEsol and RPBE the migration barrier is higher along the interface. They span 0.16 eV, or 14% of the largest.", "with_the_segregation_energy_counted": {"about": "That difference plus the segregation energy is the change in the activation energy of the flux that this defect carries, while it's dilute and in equilibrium with the perfect crystal. A strongly bound one soon fills its sites, and then gains less. Another defect may carry more.", "easiest_direction_less_the_perfect_crystal_eV": {"r²SCAN": -0.59, "PBEsol": -0.59, "RPBE": -0.57}, "agreement": "The methods agree on the sign. In r²SCAN, PBEsol and RPBE that flux has a lower activation energy along the interface. They span 0.02 eV, or 3% of the largest."}, "log10_rates": {"about": "The common logarithm of (kT/h) exp(−E/kT), per second, with that migration barrier as E. The prefactor is assumed, and entropies and correlation are left out, so it may be off by a few powers of ten. It's for a defect that is already there.", "at_100_C": {"easiest direction": {"r²SCAN": -19.5, "PBEsol": -17.0, "RPBE": -16.0, "spread": 3.5}, "perfect crystal": {"r²SCAN": -4.4, "PBEsol": -3.6, "RPBE": -2.9, "spread": 1.5}}, "at_400_C": {"easiest direction": {"r²SCAN": -4.8, "PBEsol": -3.4, "RPBE": -2.9, "spread": 1.9}, "perfect crystal": {"r²SCAN": 3.6, "PBEsol": 4.0, "RPBE": 4.4, "spread": 0.8}}}}, "structures": {"of": "S in place of Si, with one Si vacancy, at the interface, relaxed in r²SCAN", "cell_A": [[9.0291, 0.0, 0.0], [4.4596, 7.8509, 0.0], [0.211, 0.8546, 23.8092]], "interface_at_z_A": 11.9, "symbols": "W W W W Ti Ti Ti Ti Ti Ti Ti Ti Ti N N N N N N N N N Si Si Si Si Si Si Si Si W W W W W W W W W W W W W W W W W W W W N N N N N N N N N Ti Ti Ti Ti Ti Ti Ti Ti Ti N N N N N N N N N Ti Ti Ti Ti Ti Ti Ti Ti Ti N N N N N N N N N W W Si Si Si Si Si Si Si Si Si Si Si Si Si Si Si Si Si Si Si Si Si Si Si Si Si Si Si Si Si Si Si Si Si Si Si Si Si Si Si Si Si Si S", "lowest_form_A": [[5.16, 8.27, 22.36], [9.8, 8.27, 22.39], [2.99, 4.46, 22.41], [7.52, 4.4, 22.0], [7.49, 6.1, 19.29], [4.54, 0.87, 19.38], [6.02, 3.5, 19.3], [10.52, 6.14, 19.3], [7.53, 0.86, 19.29], [9.01, 3.5, 19.26], [4.46, 6.13, 19.27], [1.49, 0.87, 19.35], [3.0, 3.52, 19.43], [8.99, 5.24, 20.44], [10.48, 7.89, 20.37], [7.53, 2.65, 20.51], [3.0, 5.22, 20.35], [4.51, 7.88, 20.36], [1.38, 2.68, 20.33], [6.01, 5.26, 20.5], [7.47, 7.74, 20.33], [4.6, 2.68, 20.39], [2.98, 1.75, 22.56], [9.95, 3.0, 22.07], [7.52, 1.8, 22.16], [5.14, 3.01, 22.13], [5.26, 5.67, 22.16], [12.0, 7.0, 22.52], [9.71, 5.66, 22.11], [7.5, 7.18, 22.07], [6.15, 5.49, 0.75], [10.65, 5.49, 0.82], [3.93, 1.58, 0.82], [8.43, 1.58, 0.74], [7.3, 3.54, 3.03], [2.78, 3.54, 3.05], [9.52, 7.47, 3.05], [5.01, 7.47, 3.05], [8.44, 1.59, 5.3], [3.93, 1.6, 5.32], [10.67, 5.51, 5.31], [6.16, 5.51, 5.31], [5.02, 7.49, 7.56], [9.54, 7.48, 7.55], [2.8, 3.57, 7.59], [7.33, 3.56, 7.58], [6.16, 5.67, 9.8], [10.74, 5.55, 9.86], [3.9, 1.56, 9.85], [8.46, 1.53, 9.79], [4.43, 2.4, 13.18], [6.07, 5.35, 13.29], [7.5, 7.71, 13.04], [7.67, 2.5, 13.17], [9.12, 5.24, 13.12], [10.25, 7.76, 12.99], [1.51, 2.58, 13.22], [11.9, 5.33, 13.14], [4.39, 7.93, 13.31], [2.91, 1.79, 14.43], [4.5, 4.36, 14.26], [5.89, 7.03, 14.49], [6.0, 1.78, 14.4], [7.51, 4.29, 14.25], [8.94, 6.9, 14.47], [9.09, 1.76, 14.55], [10.53, 4.31, 14.46], [12.03, 6.92, 14.4], [4.5, 0.85, 15.59], [6.01, 3.49, 15.53], [7.48, 6.09, 15.61], [7.5, 0.87, 15.6], [8.99, 3.52, 15.63], [10.49, 6.11, 15.63], [1.53, 0.87, 15.68], [3.03, 3.49, 15.62], [4.46, 6.09, 15.59], [7.48, 7.88, 16.86], [4.52, 2.61, 16.81], [6.0, 5.21, 16.77], [10.49, 7.85, 16.85], [7.5, 2.63, 16.81], [8.99, 5.22, 16.81], [4.45, 7.87, 16.86], [1.52, 2.6, 16.86], [2.98, 5.24, 16.82], [8.99, 6.98, 18.05], [6.02, 1.76, 18.06], [7.48, 4.37, 18.05], [11.99, 6.98, 18.09], [9.02, 1.76, 18.06], [10.52, 4.37, 18.05], [5.98, 6.96, 18.04], [3.02, 1.76, 18.09], [4.5, 4.36, 18.05], [2.93, 3.52, 12.04], [9.33, 3.55, 11.86], [8.41, 6.78, 0.76], [1.66, 0.25, 0.83], [3.9, 6.81, 0.8], [6.18, 0.28, 0.76], [6.19, 2.89, 0.7], [3.91, 4.18, 0.77], [10.67, 2.9, 0.76], [8.39, 4.17, 0.63], [9.54, 4.85, 3.05], [7.27, 6.14, 3.03], [5.05, 4.86, 3.02], [11.77, 6.15, 3.05], [7.33, 0.94, 3.02], [5.05, 2.24, 3.06], [2.82, 0.94, 3.06], [9.55, 2.24, 3.03], [1.67, 2.9, 5.32], [8.42, 4.2, 5.36], [6.19, 2.9, 5.34], [3.91, 4.2, 5.32], [3.9, 6.82, 5.32], [6.19, 0.28, 5.31], [8.42, 6.82, 5.32], [1.68, 0.28, 5.32], [2.83, 0.95, 7.6], [9.58, 2.26, 7.58], [7.3, 0.95, 7.6], [5.08, 2.27, 7.72], [5.05, 4.86, 7.6], [11.8, 6.18, 7.6], [9.55, 4.87, 7.69], [7.3, 6.18, 7.62], [8.48, 6.79, 9.85], [6.14, 8.19, 9.82], [3.89, 6.84, 9.87], [10.64, 8.19, 9.82], [3.99, 4.22, 9.82], [1.66, 2.9, 9.85], [4.36, 0.86, 12.19], [6.65, 6.43, 12.06], [10.47, 6.1, 12.2], [8.23, 1.14, 12.15], [7.44, 3.69, 10.23]], "top_of_the_easiest_route_A": [[5.16, 8.27, 22.36], [9.8, 8.27, 22.39], [2.99, 4.46, 22.41], [7.52, 4.4, 22.0], [7.49, 6.1, 19.29], [4.54, 0.87, 19.38], [6.02, 3.5, 19.3], [10.52, 6.14, 19.3], [7.53, 0.86, 19.29], [9.01, 3.5, 19.26], [4.46, 6.13, 19.27], [1.49, 0.87, 19.35], [3.0, 3.52, 19.43], [8.99, 5.24, 20.44], [10.48, 7.89, 20.37], [7.53, 2.65, 20.51], [3.0, 5.22, 20.35], [4.51, 7.88, 20.36], [1.38, 2.68, 20.33], [6.01, 5.26, 20.5], [7.47, 7.74, 20.33], [4.6, 2.68, 20.39], [2.98, 1.75, 22.56], [9.95, 3.0, 22.07], [7.52, 1.8, 22.16], [5.14, 3.01, 22.13], [5.26, 5.67, 22.16], [12.0, 7.0, 22.52], [9.71, 5.66, 22.11], [7.5, 7.18, 22.07], [6.15, 5.48, 0.73], [10.65, 5.48, 0.81], [3.94, 1.57, 0.8], [8.43, 1.57, 0.73], [7.3, 3.52, 3.0], [2.79, 3.52, 3.03], [9.53, 7.45, 3.03], [5.02, 7.45, 3.03], [8.46, 1.57, 5.27], [3.94, 1.55, 5.3], [10.67, 5.5, 5.28], [6.17, 5.48, 5.28], [5.02, 7.47, 7.53], [9.58, 7.45, 7.57], [2.81, 3.53, 7.52], [7.33, 3.52, 7.55], [6.12, 5.52, 9.65], [10.66, 5.6, 9.89], [4.08, 1.45, 9.85], [8.33, 1.4, 9.79], [4.46, 2.43, 13.24], [5.98, 5.23, 13.32], [7.55, 7.92, 13.3], [7.62, 2.52, 13.2], [9.11, 5.26, 13.2], [10.25, 7.78, 12.99], [1.5, 2.6, 13.21], [11.84, 5.39, 13.23], [4.37, 7.95, 13.32], [2.91, 1.81, 14.43], [4.43, 4.34, 14.34], [6.01, 7.06, 14.24], [6.0, 1.79, 14.44], [7.54, 4.31, 14.23], [8.92, 6.96, 14.5], [9.09, 1.77, 14.56], [10.52, 4.35, 14.53], [12.05, 6.96, 14.46], [4.52, 0.88, 15.64], [6.0, 3.49, 15.57], [7.46, 6.1, 15.58], [7.5, 0.88, 15.63], [8.97, 3.53, 15.65], [10.5, 6.13, 15.67], [1.53, 0.84, 15.65], [3.03, 3.51, 15.68], [4.46, 6.12, 15.58], [7.47, 7.88, 16.85], [4.49, 2.61, 16.87], [6.0, 5.24, 16.77], [10.51, 7.86, 16.88], [7.51, 2.62, 16.84], [8.97, 5.24, 16.82], [4.45, 7.88, 16.86], [1.52, 2.62, 16.87], [2.96, 5.24, 16.87], [8.98, 6.98, 18.06], [6.02, 1.77, 18.07], [7.48, 4.38, 18.05], [12.0, 6.98, 18.1], [9.02, 1.76, 18.07], [10.51, 4.37, 18.07], [5.98, 6.97, 18.03], [3.01, 1.76, 18.11], [4.5, 4.37, 18.06], [3.03, 3.64, 12.17], [9.24, 3.53, 12.04], [8.41, 6.77, 0.74], [1.66, 0.24, 0.82], [3.9, 6.8, 0.79], [6.18, 0.27, 0.75], [6.19, 2.88, 0.67], [3.91, 4.17, 0.76], [10.67, 2.89, 0.75], [8.39, 4.16, 0.61], [9.55, 4.83, 3.02], [7.27, 6.13, 3.0], [5.05, 4.84, 3.0], [11.78, 6.13, 3.02], [7.34, 0.92, 3.0], [5.05, 2.22, 3.04], [2.82, 0.92, 3.03], [9.56, 2.22, 3.0], [1.68, 2.87, 5.29], [8.43, 4.17, 5.28], [6.2, 2.88, 5.28], [3.91, 4.17, 5.31], [3.91, 6.8, 5.29], [6.19, 0.24, 5.28], [8.41, 6.8, 5.26], [1.69, 0.26, 5.31], [2.82, 0.94, 7.67], [9.62, 2.18, 7.62], [7.35, 0.92, 7.46], [5.07, 2.24, 7.58], [5.04, 4.82, 7.55], [11.83, 6.12, 7.58], [9.59, 4.88, 7.52], [7.31, 6.16, 7.55], [8.28, 6.71, 9.89], [6.14, 8.2, 9.91], [4.0, 6.73, 9.86], [6.26, 3.01, 9.92], [3.82, 4.08, 9.84], [9.01, 3.73, 9.54], [4.33, 0.86, 12.27], [5.34, 4.87, 11.78], [10.44, 6.11, 12.27], [8.17, 1.13, 12.16], [10.6, 8.05, 9.71]]}, "run_times": ["search for forms and paths on the learned potential PET-MAD (140 atoms): 2,224 s on 16 vCPUs (Intel Xeon).", "r²SCAN relaxations of forms, paths and saddles in the DFT code, 13 runs (140 atoms): 30 to 179 s each on one H100.", "force constants on the learned potential PET-MAD, from which DFT's optimiser starts, 12 runs (140 atoms): 43 to 227 s each on 8 vCPUs (AMD EPYC, Intel Xeon).", "search for forms and paths on the learned potential PET-MAD, 11 runs (80 to 140 atoms): 3 to 1,689 s each on 8 vCPUs (AMD EPYC, Intel Xeon).", "r²SCAN single point, with a search for lower electronic states, in the DFT code, 13 runs (140 to 432 atoms): 37 to 54 s each on one H100.", "PBEsol stresses of the perfect crystal, for its lattice, in the DFT code (3 atoms): 22 s on 16 vCPUs (AMD EPYC).", "PBEsol single point, with a search for lower electronic states, in the DFT code, 4 runs (140 to 432 atoms): 23 to 29 s each on one H100.", "RPBE stresses of the perfect crystal, for its lattice, in the DFT code (3 atoms): 25 s on 16 vCPUs (AMD EPYC).", "RPBE single point, with a search for lower electronic states, in the DFT code, 5 runs (140 to 432 atoms): 22 to 36 s each on one H100.", "PBEsol single point, with a search for lower electronic states, in the DFT code (141 atoms): 24 s on one H200.", "r²SCAN relaxations of forms, paths and saddles in the DFT code, 4 runs (80 atoms): 186 to 864 s each on 8 vCPUs (AMD EPYC, Intel Xeon).", "r²SCAN single point, with a search for lower electronic states, in the DFT code, 8 runs (80 to 81 atoms): 194 to 666 s each on 8 vCPUs (AMD EPYC, Intel Xeon).", "PBEsol single point, with a search for lower electronic states, in the DFT code, 5 runs (80 to 81 atoms): 75 to 192 s each on 8 vCPUs (AMD EPYC).", "RPBE single point, with a search for lower electronic states, in the DFT code, 5 runs (80 to 81 atoms): 96 to 445 s each on 8 vCPUs (AMD EPYC, Intel Xeon).", "r²SCAN relaxation (80 atoms): 57 s on 8 vCPUs (Intel Xeon).", "r²SCAN relaxation (431 atoms): 17 s on one H100."]}